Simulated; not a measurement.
{"material": "C2/m Ga₂O₃(100) on Immm Li₂PdO₂(001)", "family": "junctions of semiconductors and insulators", "design": {"substrate": "Li2PdO2", "film": "Ga2O3", "fit": 1}, "method": "One abrupt interface between two stoichiometric slabs in vacuum, at 0 K, with the film strained to the substrate. Indices are on the axes of each space group's standard setting. Each crystal was relaxed beforehand in r²SCAN+rVV10 in VASP. The learned potential PET-MAD ranked its faces and endings, and with D3 chose the arrangement, and but for magnetic metals and some other magnets set the film's thinning and inner displacements and each slab's far face, which DFT holds as they are. r²SCAN+rVV10 in our DFT code (PAW, 480 eV, dipole correction) relaxed up to 6 Å on each side of the interface, and the same atoms of each slab alone, for up to three pairs of endings. The values are those of the pair with the highest work of separation less the cost of its two cuts, which is the potential's less what the bare slabs gain in DFT. Band edges are those of the unstrained bulk crystals in HSE06, plus any spin–orbit shift from r²SCAN in VASP, lined up by the atoms' potentials in each slab's middle, and followed to the interface along any field there.", "check_against_measurements": {"summary": "The valence offsets were compared with published measurements on 103 pairs, whatever face was measured, and the conduction offsets on 40, many of them derived from measured gaps. They were 0.91 and 0.93 eV off (root mean square). Half of the valence offsets were within 0.38 eV, but 19 missed by over 1 eV, and the worst by 3.9 eV. Sorted afterwards, those with a face that is said to be made neutral by a partly filled plane, or with a warning of a field, did no better than predicting no change, and those with a gap of over 6 eV were about 1.2 eV off. The work and the dipole are unchecked. About a fifth of the library was added after this comparison: most of its magnets, ordered alloys and semimetals, every crystal of over 24 atoms, and those with Pr, Nd or a noble gas.", "properties": {"valence offset": {"bar": "missed, with a mean error in a change of 0.92 eV, against a bar of 0.35 and 1.76 for predicting no change", "least_change_taken_as_resolved": "0.95 eV"}, "conduction offset": {"bar": "missed, with a mean error in a change of 0.70 eV, against a bar of 0.35 and 1.42 for predicting no change", "least_change_taken_as_resolved": "0.95 eV"}}}, "known_limit": "Our DFT code often warns that a k-mesh, which is shifted off Γ, lacks the crystal's symmetry. For 107 bulk crystals with that warning, the HSE06 gaps were within 0.1 eV of VASP's. Its effect on the slabs is untested.", "warnings": ["Nothing tests how far the two crystals would react in time, or whether this interface could be grown. Other faces, endings or oxygen contents can give very different values."], "caution": "Some of these results are doubtful; see the notes after them.", "substrate": {"formula": "Li2PdO2", "space_group": "Immm", "lattice_lengths_A": [2.988, 3.732, 9.159], "face": "(001)", "cells_in_the_ending": 1, "outer_planes_before_relaxing": "Li, O at 0.4 Å, Pd at 1.8 Å", "on_the_relaxed_bare_face": "each element's outermost atom lies at a depth of 0.0 Å for Li, 0.2 Å for O and 1.5 Å for Pd", "hse06_gap_eV": 3.25, "r2scan_rvv10_gap_without_spin_orbit_coupling_eV": 1.61, "spin_orbit_coupling_included": true, "bare_ionisation_energy_eV": 5.12, "bare_electron_affinity_eV": 1.87}, "film": {"formula": "Ga2O3", "space_group": "C2/m", "lattice_lengths_A": [12.235, 3.04, 5.807], "face": "(100)", "cells_in_the_ending": 1, "outer_planes_before_relaxing": "GaO₂, Ga at 1.0 Å, O₂ at 2.1 Å", "on_the_relaxed_bare_face": "each element's outermost atom lies at a depth of 0.0 Å for O and 0.3 Å for Ga", "note": "The lattice lengths are the unstrained crystal's, and the bare levels the strained film's.", "hse06_gap_eV": 4.17, "r2scan_rvv10_gap_without_spin_orbit_coupling_eV": 2.97, "spin_orbit_coupling_included": true, "bare_ionisation_energy_eV": 8.24, "bare_electron_affinity_eV": 4.07}, "fit": "2 cells of Ga₂O₃(100) on 3 of Li₂PdO₂(001), with [010] along [100], in 33.5 Å² and 155 atoms; the film is strained by −1.7% and −3.6% in the plane and +3.4% along its normal", "values": {"valence_offset_eV": -1.6, "conduction_offset_eV": -0.68, "work_of_separation_J_per_m2": 1.14, "shortest_distance_across_A": 1.85, "interface_dipole_eV": 1.52, "alignment": "staggered (type II), with the lower conduction edge in Ga₂O₃ and the higher valence edge in Li₂PdO₂"}, "standard_errors": {}, "definitions": {"valence_offset_eV": "The film's valence edge less the substrate's.", "conduction_offset_eV": "The film's conduction edge less the substrate's.", "work_of_separation_J_per_m2": "The energy to part the interface into two relaxed slabs, with the film still strained.", "shortest_distance_across_A": "The shortest distance between an atom of the substrate and one of the film.", "interface_dipole_eV": "How far joining raises the film's levels against the substrate's, from where a common vacuum level puts them."}, "search": ["the learned potential PET-MAD, with D3's dispersion, relaxed 32 placings, and has a work of separation of 1.22 J/m² for this one", "Li₂PdO₂ ends, before relaxing and in one cell of its face, in Li, O at 0.4 Å, Pd at 1.8 Å", "Ga₂O₃ ends, before relaxing and in one cell of its face, in GaO₂, Ga at 1.0 Å, O₂ at 2.1 Å"], "other_endings": [], "bonding": "shortest distance across 1.85 Å (O–Li, the film's atom first); contacts within 1.17 times their covalent radii and 0.7 Å of both atoms' shortest: O–Li 9.0 per nm² at 1.85–1.95 Å, Ga–O 6.0 per nm² at 1.99–2.11 Å", "structure": {"cell_A": [[2.988, 0.0, 0.0], [0.0, 11.196, 0.0], [0.0, 0.0, 60.48]], "symbols": "Li O Pd O Li Li O Pd O Li Li O Pd O Li Li O Pd O Li Li O Pd O Li Li O Pd O Li Li O Pd O Li Li O Pd O Li Li O Pd O Li Li O Pd O Li Li O Pd O Li Li O Pd O Li Li O Pd O Li Li O Pd O Li Li O Pd O Li O O Ga Ga O O Ga Ga O O O O Ga Ga O O Ga Ga O O O O Ga Ga O O Ga Ga O O O O Ga Ga O O Ga Ga O O O O Ga Ga O O Ga Ga O O O O Ga Ga O O Ga Ga O O O O Ga Ga O O Ga Ga O O O O Ga Ga O O Ga Ga O O", "substrate_atoms": 75, "positions_from_the_learned_potential_A": [[1.49, 1.86, 7.31], [1.49, 11.19, 7.44], [2.99, 11.19, 8.8], [1.49, 3.73, 10.2], [1.49, 1.86, 10.66], [0.0, 11.19, 11.55], [0.0, 1.86, 12.0], [1.49, 1.87, 13.38], [0.0, 1.87, 14.77], [0.0, 3.73, 15.22], [1.49, 1.87, 16.13], [1.49, 0.0, 16.58], [0.0, 0.0, 17.96], [1.49, 3.73, 19.35], [1.49, 1.87, 19.8], [2.99, 0.0, 20.71], [2.99, 1.87, 21.16], [1.49, 1.87, 22.54], [2.99, 1.95, 23.91], [2.98, 3.76, 24.5], [1.49, 1.89, 25.26], [1.51, 0.02, 25.42], [0.02, 11.07, 26.77], [1.42, 2.94, 28.54], [2.29, 1.26, 28.71], [1.49, 5.59, 7.31], [1.49, 3.72, 7.44], [2.99, 3.73, 8.8], [1.49, 7.46, 10.2], [1.49, 5.59, 10.66], [0.0, 3.73, 11.55], [0.0, 5.59, 12.0], [1.49, 5.6, 13.38], [0.0, 5.6, 14.77], [0.0, 7.46, 15.22], [1.49, 5.6, 16.13], [1.49, 3.73, 16.58], [0.0, 3.73, 17.96], [1.49, 7.46, 19.35], [1.49, 5.6, 19.8], [2.99, 3.73, 20.71], [2.99, 5.6, 21.16], [1.49, 5.6, 22.54], [2.99, 5.59, 23.95], [0.01, 7.43, 24.45], [1.49, 5.59, 25.38], [1.44, 3.76, 25.88], [2.93, 3.43, 27.26], [1.51, 7.8, 28.58], [2.18, 5.99, 29.15], [1.49, 9.32, 7.31], [1.49, 7.46, 7.44], [2.99, 7.46, 8.8], [1.49, 11.19, 10.2], [1.49, 9.33, 10.66], [0.0, 7.46, 11.55], [0.0, 9.33, 12.0], [1.49, 9.33, 13.38], [0.0, 9.33, 14.77], [0.0, 11.2, 15.22], [1.49, 9.33, 16.13], [1.49, 7.46, 16.58], [0.0, 7.46, 17.96], [1.49, 11.2, 19.35], [1.49, 9.33, 19.8], [2.99, 7.46, 20.71], [2.99, 9.33, 21.16], [1.49, 9.33, 22.54], [0.0, 9.26, 23.9], [0.01, 0.01, 24.16], [1.51, 9.32, 25.23], [1.51, 7.45, 25.81], [0.02, 7.6, 27.21], [1.5, 10.88, 28.12], [2.96, 9.67, 28.7], [1.4, 2.86, 53.17], [1.4, 10.93, 53.15], [2.89, 9.69, 52.89], [1.4, 1.31, 52.18], [2.89, 1.32, 51.09], [2.89, 4.07, 50.99], [1.4, 9.7, 49.95], [2.89, 1.22, 49.11], [1.39, 0.04, 49.01], [1.39, 2.58, 48.91], [2.89, 1.44, 47.07], [2.89, 4.02, 46.95], [1.4, 2.83, 46.9], [2.89, 11.15, 45.97], [1.4, 11.16, 44.91], [1.39, 2.67, 44.95], [2.89, 2.69, 43.88], [1.4, 11.01, 42.95], [2.89, 9.82, 42.9], [2.89, 1.2, 42.78], [1.4, 0.03, 40.93], [1.39, 2.61, 40.81], [2.89, 1.42, 40.76], [1.4, 9.74, 39.83], [2.89, 9.76, 38.77], [2.89, 1.27, 38.8], [1.39, 1.29, 37.74], [2.89, 4.01, 36.81], [1.4, 2.82, 36.76], [1.4, 10.99, 36.64], [2.89, 9.88, 34.76], [2.88, 1.24, 34.61], [1.39, 0.05, 34.6], [2.85, 2.78, 33.64], [1.35, 2.83, 32.56], [1.4, 11.13, 32.6], [2.9, 11.18, 31.54], [1.33, 2.9, 30.56], [2.85, 1.53, 30.5], [2.83, 4.2, 30.51], [1.4, 8.46, 53.17], [1.4, 5.33, 53.15], [2.89, 4.09, 52.89], [1.4, 6.9, 52.18], [2.89, 6.91, 51.09], [2.89, 9.67, 50.99], [1.4, 4.1, 49.95], [2.89, 6.82, 49.11], [1.39, 5.64, 49.01], [1.39, 8.18, 48.91], [2.89, 7.04, 47.07], [2.89, 9.62, 46.95], [1.4, 8.43, 46.9], [2.89, 5.55, 45.97], [1.4, 5.57, 44.91], [1.39, 8.27, 44.95], [2.89, 8.29, 43.88], [1.4, 5.41, 42.95], [2.89, 4.22, 42.9], [2.89, 6.8, 42.78], [1.4, 5.63, 40.93], [1.39, 8.21, 40.81], [2.89, 7.02, 40.76], [1.4, 4.14, 39.83], [2.89, 4.16, 38.77], [2.89, 6.87, 38.8], [1.39, 6.88, 37.74], [2.89, 9.6, 36.81], [1.4, 8.41, 36.76], [1.4, 5.39, 36.64], [2.89, 4.25, 34.79], [2.9, 6.85, 34.72], [1.4, 5.65, 34.7], [2.91, 8.36, 33.72], [1.41, 8.35, 32.65], [1.42, 5.53, 32.78], [2.92, 5.52, 31.78], [1.43, 8.28, 30.72], [2.92, 6.99, 30.66], [2.92, 9.58, 30.55]], "relaxed_positions_A": [[1.49, 1.86, 7.31], [1.49, 11.19, 7.44], [2.99, 11.19, 8.8], [1.49, 3.73, 10.2], [1.49, 1.86, 10.66], [0.0, 11.19, 11.55], [0.0, 1.86, 12.0], [1.49, 1.87, 13.38], [0.0, 1.87, 14.77], [0.0, 3.73, 15.22], [1.49, 1.87, 16.13], [1.49, 0.0, 16.58], [0.0, 0.0, 17.96], [1.49, 3.73, 19.35], [1.49, 1.87, 19.8], [2.99, 0.0, 20.71], [2.99, 1.87, 21.16], [1.49, 1.87, 22.54], [2.99, 1.95, 23.91], [2.98, 3.76, 24.51], [1.48, 1.89, 25.25], [1.51, 0.02, 25.44], [0.02, 11.08, 26.78], [1.42, 2.89, 28.57], [2.32, 1.24, 28.74], [1.49, 5.59, 7.31], [1.49, 3.72, 7.44], [2.99, 3.73, 8.8], [1.49, 7.46, 10.2], [1.49, 5.59, 10.66], [0.0, 3.73, 11.55], [0.0, 5.59, 12.0], [1.49, 5.6, 13.38], [0.0, 5.6, 14.77], [0.0, 7.46, 15.22], [1.49, 5.6, 16.13], [1.49, 3.73, 16.58], [0.0, 3.73, 17.96], [1.49, 7.46, 19.35], [1.49, 5.6, 19.8], [2.99, 3.73, 20.71], [2.99, 5.6, 21.16], [1.49, 5.6, 22.54], [2.99, 5.59, 23.96], [0.0, 7.43, 24.45], [1.48, 5.59, 25.39], [1.44, 3.75, 25.92], [2.93, 3.4, 27.29], [1.5, 7.81, 28.63], [2.22, 5.99, 29.15], [1.49, 9.32, 7.31], [1.49, 7.46, 7.44], [2.99, 7.46, 8.8], [1.49, 11.19, 10.2], [1.49, 9.33, 10.66], [0.0, 7.46, 11.55], [0.0, 9.33, 12.0], [1.49, 9.33, 13.38], [0.0, 9.33, 14.77], [0.0, 11.2, 15.22], [1.49, 9.33, 16.13], [1.49, 7.46, 16.58], [0.0, 7.46, 17.96], [1.49, 11.2, 19.35], [1.49, 9.33, 19.8], [2.99, 7.46, 20.71], [2.99, 9.33, 21.16], [1.49, 9.33, 22.54], [0.0, 9.26, 23.91], [0.01, 0.01, 24.16], [1.5, 9.32, 25.22], [1.51, 7.46, 25.86], [0.02, 7.64, 27.25], [1.5, 10.88, 28.14], [2.97, 9.71, 28.73], [1.41, 2.85, 53.18], [1.4, 10.92, 53.16], [2.9, 9.68, 52.91], [1.4, 1.29, 52.19], [2.9, 1.31, 51.1], [2.9, 4.06, 51.0], [1.4, 9.69, 49.96], [2.9, 1.21, 49.13], [1.4, 0.03, 49.02], [1.4, 2.57, 48.93], [2.9, 1.43, 47.08], [2.9, 4.01, 46.96], [1.4, 2.82, 46.92], [2.9, 11.14, 45.98], [1.4, 11.15, 44.92], [1.4, 2.66, 44.96], [2.9, 2.68, 43.9], [1.4, 11.0, 42.96], [2.9, 9.81, 42.91], [2.9, 1.19, 42.8], [1.4, 0.02, 40.94], [1.4, 2.6, 40.82], [2.9, 1.41, 40.78], [1.4, 9.73, 39.84], [2.9, 9.75, 38.78], [2.9, 1.26, 38.82], [1.4, 1.28, 37.76], [2.9, 4.0, 36.82], [1.4, 2.81, 36.77], [1.4, 10.98, 36.66], [2.9, 9.86, 34.79], [2.88, 1.23, 34.64], [1.39, 0.04, 34.6], [2.86, 2.77, 33.65], [1.36, 2.81, 32.58], [1.4, 11.12, 32.62], [2.9, 11.16, 31.56], [1.34, 2.88, 30.55], [2.86, 1.51, 30.53], [2.84, 4.17, 30.54], [1.41, 8.45, 53.18], [1.4, 5.32, 53.16], [2.9, 4.08, 52.91], [1.4, 6.89, 52.19], [2.9, 6.9, 51.1], [2.9, 9.66, 51.0], [1.4, 4.09, 49.96], [2.9, 6.81, 49.13], [1.4, 5.63, 49.02], [1.4, 8.17, 48.93], [2.9, 7.03, 47.08], [2.9, 9.6, 46.96], [1.4, 8.42, 46.92], [2.9, 5.54, 45.98], [1.4, 5.55, 44.92], [1.4, 8.26, 44.96], [2.9, 8.28, 43.9], [1.4, 5.4, 42.96], [2.9, 4.21, 42.91], [2.9, 6.79, 42.8], [1.4, 5.62, 40.94], [1.4, 8.2, 40.82], [2.9, 7.01, 40.78], [1.4, 4.13, 39.84], [2.9, 4.15, 38.78], [2.9, 6.86, 38.82], [1.4, 6.87, 37.76], [2.9, 9.59, 36.82], [1.4, 8.4, 36.77], [1.4, 5.38, 36.66], [2.89, 4.23, 34.81], [2.91, 6.84, 34.74], [1.41, 5.64, 34.71], [2.92, 8.35, 33.71], [1.42, 8.34, 32.66], [1.43, 5.51, 32.8], [2.92, 5.5, 31.79], [1.43, 8.26, 30.69], [2.93, 6.96, 30.68], [2.93, 9.56, 30.57]], "largest_force_eV_per_A": 0.057}, "notes_on_the_results": {"warnings": ["The joined cell has rearranged, moving an atom of Li in Li₂PdO₂ by 1.5 Å, and another search could end elsewhere.", "The crystals have begun to react or mix, and the values include that. These atoms have lost at least half of their shortest bonds to their own crystal, and are bonded to the other: 1 Li of Li₂PdO₂ (from O to O)."]}, "run_times": ["structure search with the learned potential PET-MAD and D3 (155 atoms): 555 s on 16 vCPUs (AMD EPYC).", "r²SCAN+rVV10 potentials and edges of a bulk crystal in our DFT code, 2 runs (5 to 10 atoms): 6 to 11 s each on 16 vCPUs (AMD EPYC, Intel Xeon).", "HSE06 band edges of a bulk crystal in our DFT code, 2 runs (5 to 10 atoms): 6 to 10 s each on 16 vCPUs (AMD EPYC).", "r²SCAN+rVV10 relaxation of a slab in our DFT code, 3 runs (75 to 155 atoms): 69 to 738 s each on 16 vCPUs (AMD EPYC, Intel Xeon).", "r²SCAN+rVV10 single point of a slab in our DFT code, 3 runs (75 to 155 atoms): 36 to 204 s each on 16 vCPUs (AMD EPYC)."]}